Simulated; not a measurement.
{"material": "P4/nmm LaOF(100) on Fm-3m SrCl₂(110)", "family": "junctions of semiconductors and insulators", "design": {"substrate": "SrCl2", "film": "LaOF", "fit": 1}, "method": "One abrupt interface between two stoichiometric slabs in vacuum, at 0 K, with the film strained to the substrate. Indices are on the axes of each space group's standard setting. Each crystal was relaxed beforehand in r²SCAN+rVV10 in VASP. The learned potential PET-MAD ranked its faces and endings, and with D3 chose the arrangement, and but for magnetic metals and some other magnets set the film's thinning and inner displacements and each slab's far face, which DFT holds as they are. r²SCAN+rVV10 in our DFT code (PAW, 480 eV, dipole correction) relaxed up to 6 Å on each side of the interface, and the same atoms of each slab alone, for up to three pairs of endings. The values are those of the pair with the highest work of separation less the cost of its two cuts, which is the potential's less what the bare slabs gain in DFT. Band edges are those of the unstrained bulk crystals in HSE06, plus any spin–orbit shift from r²SCAN in VASP, lined up by the atoms' potentials in each slab's middle, and followed to the interface along any field there.", "check_against_measurements": {"summary": "The valence offsets were compared with published measurements on 103 pairs, whatever face was measured, and the conduction offsets on 40, many of them derived from measured gaps. They were 0.91 and 0.93 eV off (root mean square). Half of the valence offsets were within 0.38 eV, but 19 missed by over 1 eV, and the worst by 3.9 eV. Sorted afterwards, those with a face that is said to be made neutral by a partly filled plane, or with a warning of a field, did no better than predicting no change, and those with a gap of over 6 eV were about 1.2 eV off. The work and the dipole are unchecked. About a fifth of the library was added after this comparison: most of its magnets, ordered alloys and semimetals, every crystal of over 24 atoms, and those with Pr, Nd or a noble gas.", "properties": {"valence offset": {"bar": "missed, with a mean error in a change of 0.92 eV, against a bar of 0.35 and 1.76 for predicting no change", "least_change_taken_as_resolved": "0.95 eV"}, "conduction offset": {"bar": "missed, with a mean error in a change of 0.70 eV, against a bar of 0.35 and 1.42 for predicting no change", "least_change_taken_as_resolved": "0.95 eV"}}}, "known_limit": "Our DFT code often warns that a k-mesh, which is shifted off Γ, lacks the crystal's symmetry. For 107 bulk crystals with that warning, the HSE06 gaps were within 0.1 eV of VASP's. Its effect on the slabs is untested.", "warnings": ["Nothing tests how far the two crystals would react in time, or whether this interface could be grown. Other faces, endings or oxygen contents can give very different values."], "substrate": {"formula": "SrCl2", "space_group": "Fm-3m", "lattice_lengths_A": [6.962, 6.962, 6.962], "face": "(110)", "cells_in_the_ending": 1, "outer_planes_before_relaxing": "SrCl₂, SrCl₂ at 2.5 Å", "on_the_relaxed_bare_face": "each element's outermost atom lies at a depth of 0.0 Å for Cl and 0.3 Å for Sr", "hse06_gap_eV": 6.65, "r2scan_rvv10_gap_without_spin_orbit_coupling_eV": 5.85, "spin_orbit_coupling_included": true, "bare_ionisation_energy_eV": 7.23, "bare_electron_affinity_eV": 0.58}, "film": {"formula": "LaOF", "space_group": "P4/nmm", "lattice_lengths_A": [4.059, 4.059, 5.797], "face": "(100)", "cells_in_the_ending": 1, "outer_planes_before_relaxing": "LaOF, LaOF at 2.0 Å", "on_the_relaxed_bare_face": "each element's outermost atom lies at a depth of 0.0 Å for O, 0.1 Å for F and 0.1 Å for La", "note": "The lattice lengths are the unstrained crystal's, and the bare levels the strained film's.", "hse06_gap_eV": 6.39, "r2scan_rvv10_gap_without_spin_orbit_coupling_eV": 5.02, "spin_orbit_coupling_included": true, "bare_ionisation_energy_eV": 5.78, "bare_electron_affinity_eV": -0.62}, "fit": "3 cells of LaOF(100) on 2 of SrCl₂(110), with [011] along [001], in 68.5 Å² and 129 atoms; the film is strained by −1.0% and −1.9% in the plane and +1.4% along its normal", "values": {"valence_offset_eV": 0.72, "conduction_offset_eV": 0.47, "work_of_separation_J_per_m2": 0.66, "shortest_distance_across_A": 2.4, "interface_dipole_eV": -0.73, "alignment": "staggered (type II), with the lower conduction edge in SrCl₂ and the higher valence edge in LaOF"}, "standard_errors": {}, "definitions": {"valence_offset_eV": "The film's valence edge less the substrate's.", "conduction_offset_eV": "The film's conduction edge less the substrate's.", "work_of_separation_J_per_m2": "The energy to part the interface into two relaxed slabs, with the film still strained.", "shortest_distance_across_A": "The shortest distance between an atom of the substrate and one of the film.", "interface_dipole_eV": "How far joining raises the film's levels against the substrate's, from where a common vacuum level puts them."}, "search": ["the learned potential PET-MAD, with D3's dispersion, relaxed 32 placings, and has a work of separation of 0.70 J/m² for this one", "SrCl₂ ends, before relaxing and in one cell of its face, in SrCl₂, SrCl₂ at 2.5 Å", "LaOF ends, before relaxing and in one cell of its face, in LaOF, LaOF at 2.0 Å"], "other_endings": [], "bonding": "shortest distance across 2.40 Å (F–Sr, the film's atom first); contacts within 1.17 times their covalent radii and 0.7 Å of both atoms' shortest: F–Sr 1.5 per nm² at 2.40 Å, O–Sr 1.5 per nm² at 2.42 Å, La–Cl 5.8 per nm² at 3.17–3.23 Å", "structure": {"cell_A": [[0.0, 6.962, 0.0], [-9.846, 0.0, 0.0], [0.0, 0.0, 50.4]], "symbols": "Sr Cl Cl Sr Cl Cl Sr Cl Cl Sr Cl Cl Sr Cl Cl Sr Cl Cl Sr Cl Cl Sr Cl Cl Sr Cl Cl Sr Cl Cl Sr Cl Cl Sr Cl Cl Sr Cl Cl Sr Cl Cl Sr Cl Cl Sr Cl Cl La O F La O F La O F La O F La O F La O F La O F La O F La O F La O F La O F La O F La O F La O F La O F La O F La O F La O F La O F La O F La O F La O F La O F La O F La O F La O F La O F", "substrate_atoms": 48, "positions_from_the_learned_potential_A": [[-2.47, 3.48, 7.27], [-4.93, 5.18, 6.96], [-4.92, 1.79, 6.96], [-4.92, 0.0, 9.38], [-2.46, 1.72, 9.54], [-2.46, 5.25, 9.54], [-2.46, 3.48, 11.96], [-4.92, 5.22, 11.96], [-4.92, 1.74, 11.96], [-4.92, 0.0, 14.42], [-2.46, 1.74, 14.42], [-2.46, 5.22, 14.42], [-2.46, 3.48, 16.89], [-4.92, 5.22, 16.89], [-4.92, 1.74, 16.89], [-4.92, 0.0, 19.35], [-2.46, 1.74, 19.35], [-2.46, 5.22, 19.35], [-2.46, 3.47, 21.76], [-4.93, 5.27, 21.78], [-4.92, 1.85, 21.76], [-4.88, 0.19, 24.09], [-2.3, 1.7, 24.23], [-2.7, 5.15, 24.34], [-7.39, 3.48, 7.27], [-0.0, 5.18, 6.96], [-0.0, 1.79, 6.96], [-9.85, 0.0, 9.38], [-7.38, 1.72, 9.54], [-7.38, 5.25, 9.54], [-7.38, 3.48, 11.96], [0.0, 5.22, 11.96], [0.0, 1.74, 11.96], [0.0, 0.0, 14.42], [-7.38, 1.74, 14.42], [-7.38, 5.22, 14.42], [-7.38, 3.48, 16.89], [0.0, 5.22, 16.89], [0.0, 1.74, 16.89], [0.0, 0.0, 19.35], [-7.38, 1.74, 19.35], [-7.38, 5.22, 19.35], [-7.4, 3.48, 21.85], [-0.05, 5.1, 21.79], [-9.78, 1.66, 21.83], [-0.12, 6.74, 24.2], [-7.34, 1.77, 24.45], [-7.36, 5.37, 24.25], [-7.49, 6.88, 43.36], [-6.52, 4.77, 43.44], [-4.93, 0.05, 43.37], [-4.0, 1.37, 41.47], [-8.18, 5.89, 41.42], [-6.57, 1.21, 41.39], [-7.51, 6.84, 39.31], [-6.59, 4.66, 39.34], [-4.93, 0.04, 39.34], [-4.01, 1.35, 37.28], [-8.21, 5.85, 37.28], [-6.58, 1.19, 37.28], [-7.51, 6.85, 35.22], [-6.59, 4.67, 35.22], [-4.94, 0.04, 35.22], [-4.01, 1.35, 33.16], [-8.21, 5.85, 33.16], [-6.58, 1.19, 33.16], [-7.52, 6.84, 31.1], [-6.61, 4.68, 31.11], [-4.94, 0.03, 31.13], [-4.0, 1.35, 29.01], [-8.28, 5.92, 29.01], [-6.49, 1.12, 29.0], [-7.49, 6.86, 27.03], [-6.46, 4.8, 27.22], [-4.95, 0.01, 26.5], [-0.92, 2.24, 43.36], [-9.8, 0.12, 43.44], [-8.21, 2.37, 43.37], [-7.28, 3.69, 41.47], [-1.62, 1.25, 41.42], [-0.01, 3.53, 41.39], [-0.95, 2.2, 39.31], [-0.03, 0.02, 39.34], [-8.22, 2.36, 39.34], [-7.29, 3.67, 37.28], [-1.65, 1.21, 37.28], [-0.02, 3.52, 37.28], [-0.95, 2.21, 35.22], [-0.03, 0.03, 35.22], [-8.22, 2.36, 35.22], [-7.29, 3.67, 33.16], [-1.65, 1.21, 33.16], [-0.02, 3.52, 33.16], [-0.93, 2.19, 31.11], [-0.04, 0.01, 31.1], [-8.2, 2.34, 31.12], [-7.29, 3.69, 29.02], [-1.58, 1.2, 28.99], [-0.06, 3.55, 29.13], [-0.99, 2.24, 27.05], [-9.83, 0.06, 26.64], [-8.36, 2.26, 27.39], [-4.21, 4.56, 43.36], [-3.23, 2.45, 43.44], [-1.65, 4.69, 43.37], [-0.71, 6.01, 41.47], [-4.9, 3.57, 41.42], [-3.29, 5.85, 41.39], [-4.23, 4.52, 39.31], [-3.31, 2.34, 39.34], [-1.65, 4.68, 39.34], [-0.73, 5.99, 37.28], [-4.93, 3.53, 37.28], [-3.3, 5.84, 37.28], [-4.23, 4.53, 35.22], [-3.31, 2.35, 35.22], [-1.66, 4.68, 35.22], [-0.73, 5.99, 33.16], [-4.93, 3.53, 33.16], [-3.3, 5.84, 33.16], [-4.23, 4.52, 31.11], [-3.28, 2.32, 31.09], [-1.68, 4.71, 31.07], [-0.73, 5.99, 28.96], [-4.91, 3.51, 29.12], [-3.37, 5.85, 28.99], [-4.22, 4.47, 27.08], [-3.29, 2.4, 27.13], [-1.65, 4.61, 27.2]], "relaxed_positions_A": [[-2.47, 3.48, 7.27], [-4.93, 5.18, 6.96], [-4.92, 1.79, 6.96], [-4.92, 0.0, 9.38], [-2.46, 1.72, 9.54], [-2.46, 5.25, 9.54], [-2.46, 3.48, 11.96], [-4.92, 5.22, 11.96], [-4.92, 1.74, 11.96], [-4.92, 0.0, 14.42], [-2.46, 1.74, 14.42], [-2.46, 5.22, 14.42], [-2.46, 3.48, 16.89], [-4.92, 5.22, 16.89], [-4.92, 1.74, 16.89], [-4.92, 0.0, 19.35], [-2.46, 1.74, 19.35], [-2.46, 5.22, 19.35], [-2.46, 3.47, 21.8], [-4.93, 5.27, 21.78], [-4.92, 1.85, 21.74], [-4.87, 0.2, 24.1], [-2.3, 1.72, 24.23], [-2.71, 5.16, 24.35], [-7.39, 3.48, 7.27], [-0.0, 5.18, 6.96], [-0.0, 1.79, 6.96], [-9.85, 0.0, 9.38], [-7.38, 1.72, 9.54], [-7.38, 5.25, 9.54], [-7.38, 3.48, 11.96], [0.0, 5.22, 11.96], [0.0, 1.74, 11.96], [0.0, 0.0, 14.42], [-7.38, 1.74, 14.42], [-7.38, 5.22, 14.42], [-7.38, 3.48, 16.89], [0.0, 5.22, 16.89], [0.0, 1.74, 16.89], [0.0, 0.0, 19.35], [-7.38, 1.74, 19.35], [-7.38, 5.22, 19.35], [-7.4, 3.48, 21.89], [-0.05, 5.11, 21.78], [-9.79, 1.66, 21.82], [-0.14, 6.74, 24.22], [-7.35, 1.78, 24.42], [-7.38, 5.37, 24.25], [-7.49, 6.87, 43.36], [-6.52, 4.76, 43.44], [-4.93, 0.04, 43.37], [-4.0, 1.36, 41.48], [-8.19, 5.89, 41.42], [-6.57, 1.2, 41.4], [-7.51, 6.84, 39.32], [-6.59, 4.65, 39.35], [-4.94, 0.04, 39.35], [-4.01, 1.34, 37.28], [-8.21, 5.85, 37.28], [-6.58, 1.19, 37.28], [-7.52, 6.85, 35.22], [-6.59, 4.66, 35.22], [-4.94, 0.04, 35.22], [-4.01, 1.34, 33.17], [-8.21, 5.85, 33.17], [-6.58, 1.19, 33.17], [-7.52, 6.85, 31.11], [-6.6, 4.68, 31.12], [-4.93, 0.03, 31.13], [-4.0, 1.36, 29.03], [-8.27, 5.91, 29.01], [-6.49, 1.11, 29.01], [-7.49, 6.86, 27.04], [-6.45, 4.8, 27.21], [-4.95, 0.02, 26.48], [-0.93, 2.23, 43.36], [-9.8, 0.12, 43.44], [-8.21, 2.36, 43.37], [-7.28, 3.69, 41.48], [-1.62, 1.24, 41.42], [-0.01, 3.52, 41.4], [-0.95, 2.2, 39.32], [-0.03, 0.01, 39.35], [-8.22, 2.36, 39.35], [-7.29, 3.66, 37.28], [-1.65, 1.21, 37.28], [-0.02, 3.51, 37.28], [-0.95, 2.2, 35.22], [-0.03, 0.02, 35.22], [-8.22, 2.36, 35.22], [-7.29, 3.66, 33.17], [-1.65, 1.21, 33.17], [-0.02, 3.51, 33.17], [-0.92, 2.2, 31.12], [-0.04, 0.01, 31.11], [-8.2, 2.34, 31.12], [-7.29, 3.69, 29.02], [-1.58, 1.19, 29.0], [-0.05, 3.54, 29.14], [-0.98, 2.23, 27.07], [-9.83, 0.07, 26.62], [-8.35, 2.25, 27.38], [-4.21, 4.55, 43.36], [-3.23, 2.44, 43.44], [-1.65, 4.68, 43.37], [-0.72, 6.01, 41.48], [-4.9, 3.56, 41.42], [-3.29, 5.84, 41.4], [-4.23, 4.52, 39.32], [-3.31, 2.33, 39.35], [-1.65, 4.68, 39.35], [-0.73, 5.98, 37.28], [-4.93, 3.53, 37.28], [-3.3, 5.83, 37.28], [-4.23, 4.52, 35.22], [-3.31, 2.34, 35.22], [-1.66, 4.68, 35.22], [-0.73, 5.98, 33.17], [-4.93, 3.53, 33.17], [-3.3, 5.83, 33.17], [-4.23, 4.53, 31.13], [-3.28, 2.32, 31.1], [-1.68, 4.71, 31.07], [-0.73, 5.97, 28.99], [-4.91, 3.51, 29.11], [-3.36, 5.86, 29.0], [-4.2, 4.49, 27.11], [-3.29, 2.41, 27.13], [-1.63, 4.6, 27.2]], "largest_force_eV_per_A": 0.007}, "run_times": ["structure search with the learned potential PET-MAD and D3 (129 atoms): 192 s on 16 vCPUs (AMD EPYC).", "r²SCAN+rVV10 potentials and edges of a bulk crystal in our DFT code, 2 runs (3 to 6 atoms): 4 s each on 16 vCPUs (AMD EPYC).", "HSE06 band edges of a bulk crystal in our DFT code, 2 runs (3 to 6 atoms): 5 to 8 s each on 16 vCPUs (AMD EPYC).", "r²SCAN+rVV10 relaxation of a slab in our DFT code, 3 runs (48 to 129 atoms): 18 to 176 s each on 16 vCPUs (AMD EPYC).", "r²SCAN+rVV10 single point of a slab in our DFT code, 3 runs (48 to 129 atoms): 11 to 106 s each on 16 vCPUs (AMD EPYC)."]}